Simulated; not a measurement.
{"property": "nucleation of a metal on a surface: a small cluster, flat against heaped", "metal": "Pt", "atoms": 6, "substrate": "Cu(111)", "series": ["Pt clusters on Cu(111), by the number of atoms", "Clusters of 6 atoms on Cu(111), by the metal", "Clusters of 6 Pt atoms, by the substrate"], "slab": "The slab was cut from the bulk crystal, and its lowest 32 atoms are held. Its cell has 64 atoms.", "method": "Plane-wave PAW DFT, with a dipole correction, a 3×3 k-mesh and 0.15 eV of Gaussian smearing, from which the energies are extrapolated to none. r²SCAN+rVV10 (cutoff 570 eV) chose the structures. RPBE (420 eV) and PBEsol (420 eV) relaxed those again wherever they give a value, with no wider search. Each of these has its own lattice constant. In the DFT code each final energy had a search for lower electronic states with collinear spins, which doesn't try every magnetic order. There is no spin–orbit, zero-point or thermal term, and no vibrations were calculated. The free atom is in each method's lowest state, which needn't be the real atom's.", "search": "The learned potentials PET-MAD-S v1.6.0 and PET-OMat-S v1.0.0 (with D3) relaxed 200 random, grown and altered starts, and any that split or came within 4.3 Å of its periodic image was dropped. r²SCAN+rVV10 at 450 eV on a 2×2 k-mesh shifted off Γ began to relax 21 of their low structures, and went on with 6, of which 3 had the full settings. A potential also chose some of the relaxations' steps, but every structure here ends on DFT's own forces (at most 0.06 eV/Å, or 0.08 in the other relaxed methods).", "definitions": "A cluster is heaped if an atom sits on top of others, or stands over 1.2 Å above one and clearly further from the slab, so an upright one counts. Any other is called flat, and can be tilted, puckered or even three-dimensional. Either may be a saddle. One under which a bond of the slab has parted counts apart, as reacted. Reactions, alloying and defects weren't searched for. But for their difference, the energies are of the lower of flat and heaped, and a positive binding is a gain.", "known_errors": "This method missed our own marks against measurements. In r²SCAN+rVV10, dimers' binding on metals had a median error of 47% (0.09 eV; always guessing the measured median gives 34%), too strong in 6 of 14, with the right sign in 10 of 11 changes over 0.1 eV. Lone atoms' binding, nearly all on metals, had a median error of 26% (0.53 eV; always guessing the measured median gives 15%), too strong in 21 of 26, with the right sign in 48 of 62 changes over 0.1 eV. Whether the flat cluster of six is the lower gave the observed wetting in 50 of 59 pairs, and wrongly said 'wets' in 9 and 'does not wet' in 0, while guessing that metals alone are wetted gets 50. No nitride, silica or passivated face was among these. A search of twice the effort from another seed, on 25 random pairs of this sort, ended over 0.1 eV lower for 8 of 129 structures and as much higher for 1 (by at most 1.2 eV, or 11% of that one's binding against free atoms). It found 6 forms that the first hadn't, and missed 3. With a denser mesh (and a metal one layer thicker) or a wider sheet, the binding per atom of 12 clusters of four against free atoms moved by at most 0.09 eV (2%). Heaped less flat moved by at most 0.11 eV (10% of its mean size), but for one case whose new search missed the lowest heap, by 2.0 eV.", "doubts": ["Some of these results are doubtful; see the notes after them."], "energies_eV": {"heaped less flat, for the whole cluster (positive if flat is lower)": {"r²SCAN+rVV10": 1.44, "RPBE": 1.25, "PBEsol": 1.29}, "binding per atom, against lone adatoms": {"r²SCAN+rVV10": 0.74, "RPBE": 0.54, "PBEsol": 0.79}, "binding of the last atom, against a lone adatom": {"r²SCAN+rVV10": 1.35, "RPBE": 1.12, "PBEsol": 1.5}, "energy per atom over the bulk metal": {"r²SCAN+rVV10": 0.64, "RPBE": 0.46, "PBEsol": 0.7}, "binding per atom, against free atoms": {"r²SCAN+rVV10": 5.47, "RPBE": 4.37, "PBEsol": 5.71}, "binding against two clusters, of 4 and 2 atoms": {"r²SCAN+rVV10": 1.94, "RPBE": 1.51, "PBEsol": 2.09}, "binding against two clusters, of 3 and 3 atoms": {"r²SCAN+rVV10": 1.63, "RPBE": 1.14, "PBEsol": 1.81}}, "agreement_on_the_sign": {"heaped less flat, for the whole cluster (positive if flat is lower)": "all 3 methods agree", "binding per atom, against lone adatoms": "all 3 methods agree"}, "structures_in_r²SCAN+rVV10": {"surface_cell_ang": [[10.07, 0.0], [5.04, 8.72]], "flat": {"shape": "planar", "raised_atoms": 0, "distances_between_neighbours_ang": [2.58, 2.58, 2.59, 2.59, 2.59, 2.59, 2.75, 2.75, 2.75], "each_atom's_nearest_in_the_slab_ang": ["Cu 2.51, Cu 2.51, Cu 2.60", "Cu 2.51, Cu 2.51, Cu 2.60", "Cu 2.47, Cu 2.54, Cu 2.54", "Cu 2.47, Cu 2.54, Cu 2.54", "Cu 2.51, Cu 2.51, Cu 2.60", "Cu 2.47, Cu 2.54, Cu 2.54"], "heights_over_the_clean_slab's_highest_atom_but_H_ang": [2.04, 2.04, 2.03, 2.03, 2.04, 2.03], "largest_move_of_a_slab_atom_but_H_ang": 0.08, "bader_charge_e": -1.6, "atoms'_Hirshfeld_moments_muB": [0.1, 0.1, 0.1, 0.1, 0.1, 0.1], "moment_of_the_cell_muB": 0.7, "work_function_eV": 5.19, "binding_within_the_cluster_lifted_off_and_frozen_eV": 18.72, "binding_of_that_frozen_cluster_to_the_slab_eV": 14.1, "distance_to_its_periodic_image_ang": 4.9, "atoms_from_its_middle_ang": ["Pt 0.00 -1.59 0.00", "Pt 1.38 0.80 0.00", "Pt 2.58 -1.49 0.00", "Pt 0.00 2.98 0.00", "Pt -1.38 0.79 0.01", "Pt -2.58 -1.49 0.00"], "nearest_slab_atoms_ang": ["Cu -3.81 -2.20 -2.02", "Cu 3.81 -2.20 -2.02", "Cu 0.00 4.40 -2.02", "Cu 1.31 2.24 -2.05", "Cu 2.59 0.01 -2.05", "Cu 1.28 -2.26 -2.05", "Cu -1.31 2.24 -2.05", "Cu -1.28 -2.26 -2.05", "Cu -2.60 0.02 -2.05", "Cu 0.00 0.00 -2.06", "Cu 3.78 2.18 -1.95"]}, "heaped": {"shape": "three-dimensional", "raised_atoms": 1, "distances_between_neighbours_ang": [2.61, 2.61, 2.62, 2.64, 2.66, 2.69, 2.69, 2.69, 2.7, 2.72], "each_atom's_nearest_in_the_slab_ang": ["Cu 2.44, Cu 2.46, Cu 2.56", "Cu 2.44, Cu 2.44, Cu 2.72", "Cu 3.37", "Cu 2.43, Cu 2.48, Cu 2.54", "Cu 2.40, Cu 2.43, Cu 2.67", "Cu 2.44, Cu 2.47, Cu 2.63"], "heights_over_the_clean_slab's_highest_atom_but_H_ang": [1.88, 1.98, 3.26, 1.88, 1.9, 2.0], "largest_move_of_a_slab_atom_but_H_ang": 0.41, "bader_charge_e": -1.51, "atoms'_Hirshfeld_moments_muB": [0.0, 0.0, 0.0, 0.0, 0.0, 0.0], "moment_of_the_cell_muB": 0.0, "work_function_eV": 5.37, "binding_within_the_cluster_lifted_off_and_frozen_eV": 18.44, "binding_of_that_frozen_cluster_to_the_slab_eV": 12.95, "distance_to_its_periodic_image_ang": 5.7, "atoms_from_its_middle_ang": ["Pt 2.08 -0.89 -0.27", "Pt 1.55 1.74 -0.17", "Pt 0.01 0.00 1.11", "Pt -0.18 -2.21 -0.27", "Pt -1.16 1.90 -0.25", "Pt -2.30 -0.55 -0.15"], "nearest_slab_atoms_ang": ["Cu -1.74 3.17 -2.20", "Cu -0.26 0.72 -2.17", "Cu -0.41 -3.74 -2.13", "Cu -1.57 -1.50 -2.27", "Cu 2.26 0.70 -2.26", "Cu 3.55 -1.41 -2.14", "Cu 0.76 3.04 -2.08", "Cu 0.90 -1.44 -2.36", "Cu -2.83 0.90 -2.08", "Cu -4.04 -1.35 -1.95", "Cu 3.29 2.90 -1.91", "Cu 2.09 -3.45 -1.78"]}}, "lone_adatom": {"binding_against_the_free_atom_eV": {"r²SCAN+rVV10": 4.73, "RPBE": 3.83, "PBEsol": 4.92}, "in_r²SCAN+rVV10": {"each_atom's_nearest_in_the_slab_ang": ["Cu 2.40, Cu 2.40, Cu 2.41"], "heights_over_the_clean_slab's_highest_atom_but_H_ang": [1.84], "largest_move_of_a_slab_atom_but_H_ang": 0.08, "bader_charge_e": -0.48, "atoms'_Hirshfeld_moments_muB": [0.0], "moment_of_the_cell_muB": 0.0, "work_function_eV": 4.84}}, "free_atom's_unpaired_electrons": {"r²SCAN+rVV10": 2.0, "RPBE": 2.0, "PBEsol": 2.0}, "bulk_metal_cohesive_energy_eV": {"r²SCAN+rVV10": 6.11, "RPBE": 4.83, "PBEsol": 6.41}, "clean_slab_in_r²SCAN+rVV10": {"work_function_eV": 4.93}, "other_runs": "Those of the lone adatom, the clean slab and the other references are in this pair's record of two atoms, and each smaller cluster's in its own.", "notes_on_the_results": {"doubts": ["With 4, 5 and 6 Pt a learned potential gave a lower structure that came too near its periodic image, such as an endless chain, so a larger cell may hold a lower and longer shape.", "The program questioned the state or energy of the free atom in PBEsol (fractionally_occupied_shell)."]}, "run_times": ["search for a cluster's structures on the learned potential PET-MAD-S v1.6.0 (70 atoms): 589 s on 8 vCPUs (AMD EPYC).", "search for a cluster's structures on the learned potential PET-OMat-S v1.0.0 (70 atoms): 345 s on 8 vCPUs (AMD EPYC).", "r²SCAN+rVV10 points of a first look at a cluster (first steps chosen on PET-MAD-S v1.6.0, corrected to them), in the DFT code, 9 runs (70 atoms): 83 to 260 s each on 8 vCPUs (AMD EPYC, Intel Xeon).", "r²SCAN+rVV10 points of a first look at a cluster (first steps chosen on PET-OMat-S v1.0.0, corrected to them), in the DFT code, 12 runs (70 atoms): 70 to 256 s each on 8 vCPUs (AMD EPYC, AMD EPYC 9755, Intel Xeon).", "r²SCAN+rVV10 points that relax a cluster (first steps chosen on PET-OMat-S v1.0.0, corrected to them), in the DFT code, 3 runs (70 atoms): 359 to 577 s each on 8 vCPUs (Intel Xeon).", "r²SCAN+rVV10 points that relax a cluster, with the search for lower states (first steps chosen on PET-OMat-S v1.0.0, corrected to them), in the DFT code, 3 runs (70 atoms): 853 to 1,170 s each on 16 vCPUs (AMD EPYC).", "RPBE points that relax a cluster, with the search for lower states (first steps chosen on PET-OMat-S v1.0.0, corrected to them), in the DFT code, 2 runs (70 atoms): 564 to 813 s each on 16 vCPUs (Intel Xeon).", "PBEsol points that relax a cluster, with the search for lower states (first steps chosen on PET-OMat-S v1.0.0, corrected to them), in the DFT code, 2 runs (70 atoms): 421 to 689 s each on 16 vCPUs (Intel Xeon).", "r²SCAN+rVV10 single points of a cluster lifted off its slab, with the search for lower states, in the DFT code, 2 runs (6 atoms): 447 to 451 s each on 8 vCPUs (AMD EPYC 9755)."]}